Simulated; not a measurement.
{"subject": "Diffusion of Ru in place of Al, with one Al vacancy, along the (211) twin boundary of CuAl2 (θ phase)", "series": ["Vacancies, alone or with a guest, diffusing along the (211) twin boundary of CuAl2 (θ phase), in which the moving element changes", "Diffusion of Ru in place of Al, with one Al vacancy, along grain boundaries of CuAl2 (θ phase), in which the boundary changes"], "method": "Plane-wave PAW r²SCAN, at a cutoff of 450 eV, with no spin–orbit coupling, zero-point energy, tunnelling or entropy. The periodic cell has 144 sites and one defect, 8.4 Å from its images. Its size is fixed, as are the atoms at its second boundary, 14.1 Å away. The perfect crystal's cell has 96 sites, and meshes that are about as dense. A learned potential proposed the defect's forms and the hops between them, some of several atoms at once, within about 4.5 Å of the boundary. An optimiser of ours then relaxed on r²SCAN's forces the forms that might be lowest, and the forms and saddles of the lowest routes, aiming at 0.03 eV/Å, on 5 k-points and with a Gaussian smearing of 0.25 eV. It passed by those of the host's hops that the potential, corrected by the case's DFT results, put about 0.3 eV or more under their route's top. Hops in which atoms pass from site to site in a ring round the cell, or that take an antisite about half its width from the rest of the defect, were left out. Each relaxed hop was traced from end to end, in steps that move no atom by more than about 1 Å, so a short one may have no points but its ends and its top. No frequencies were calculated. Each energy is a single point on 27 k-points, with a search for lower electronic states, extrapolated from a smearing of 0.15 eV. There the program solves a few k-points and interpolates to the rest, and the search's trials take a coarser mesh. The other methods are such single points on r²SCAN's deciding structures, on 27 k-points, scaled to their own volume of CuAl2: PBEsol (360 eV, lengths × 1.0011) and RPBE (360 eV, lengths × 1.0199). Lengths, charges and moments are r²SCAN's. A route is a chain of hops that carries Ru on without end, at least partly along the named direction, and its migration barrier is its highest point over that defect's lowest form. A guest and its vacancy or extra atom travel together, within about half the cell's width, so routes on which they part are left out. Of the host's atoms only Al was sent from site to site, so forms and routes with antisites weren't sought, though any that turned up count. They could raise or lower the barrier. Each migration barrier counts from the lowest state in its own cell, so where the boundary binds the mover it can have a higher one than the crystal and still carry more.", "known_errors": "In random cases without a gap, a second search, twice as hard and on another potential, changed the easiest direction's value by 0.03 eV on average (2% of the mean value), and by over 0.1 eV in 4 of 32, and the other direction's by 0.02 eV on average (1% of the mean value), and by over 0.1 eV in 3 of 32. In tests, mostly of metals' grain boundaries, a new search in a cell of about twice the area changed the easiest direction's value by 0.15 eV on average (8% of the mean value), and by over 0.1 eV in 7 of 12, and the other direction's by 0.13 eV on average (6% of the mean value), and by over 0.1 eV in 3 of 11. One ordered boundary or interface at 0 K isn't a real one, which is more disordered and has many routes. ", "lab_check": "Too few measurements could be compared to pass or fail our migration barriers in conducting compounds. The mean error of r²SCAN was 1.56 eV for 3 loosely measured activation energies of guests in films of TiN (205% of their size, with all of ours too high). Such measurements disagree widely, and a film may have open gaps between its grains.", "clean_boundary": {"method": "r²SCAN", "crystal": "θ phase", "disorientation_deg": 68.16, "energy_J_m2": 0.283, "excess_volume_A": -0.0, "work_of_separation_J_m2": 2.2, "roomiest_hole_radius_A": 2.11, "roomiest_hole_radius_in_the_bulk_A": 1.85, "repeat_in_coincidence_cells": 1, "found_by": "A search of 873 trials on interatomic potentials, ranked by the learned PET-MAD, varied the grains' slide, the boundary's number of atoms and its repeat, at the crystal's composition. r²SCAN relaxed the lowest candidates, and this is the lowest of those that ended soundly, or the simplest that ties with it."}, "doubts": ["At the boundary a lone Al vacancy's lowest form has antisites in r²SCAN. Those weren't sought systematically beside the guest, so the pair may be only metastable, and its values don't compare with that vacancy's."], "in_the_perfect_crystal": [{"defect": "Ru in place of Al, with one Al vacancy", "searched": {"PET-MAD": {"starts": 122, "forms": 25, "paths": 43}, "r²SCAN": {"forms": 11, "paths": 1}}, "forms": [{"form": "A", "Ru": {"neighbours_A": {"Al": [2.44, 2.78, 2.79, 2.8, 2.8, 2.82, 2.85, 2.93], "Cu": [2.71, 2.72, 2.76, 2.77]}, "next_atom_beyond_those_A": 3.49, "Voronoi_volume_A3": 15.2, "from_the_nearest_Al_site_A": 0.33, "Bader_charge_e": -1.69, "moment_muB": 0.0}, "emptiest_Al_site_before_it_was_emptied": {"neighbours_A": {"Cu": [2.56, 2.56, 2.56, 2.56], "Al": [2.7, 2.85, 2.85, 3.07, 3.07, 3.07, 3.07, 3.19, 3.19, 3.19, 3.19]}, "next_atom_beyond_those_A": 4.24, "Voronoi_volume_A3": 15.6}, "nearest_atom_to_that_site_now_A": 2.56, "Ru_to_that_A": 3.1, "over_the_lowest_form_eV": {"r²SCAN": 0.0}}, {"form": "B", "Ru": {"neighbours_A": {"Al": [2.46, 2.74, 2.74, 2.88, 2.89, 2.9, 2.9, 2.97, 2.99], "Cu": [2.71, 2.71, 2.71, 2.72]}, "next_atom_beyond_those_A": 3.4, "Voronoi_volume_A3": 14.9, "from_the_nearest_Al_site_A": 0.27, "moment_muB": 0.0}, "emptiest_Al_site_before_it_was_emptied": {"neighbours_A": {"Cu": [2.56, 2.56, 2.56, 2.56], "Al": [2.7, 2.85, 2.85, 3.07, 3.07, 3.07, 3.07, 3.19, 3.19, 3.19, 3.19]}, "next_atom_beyond_those_A": 4.24, "Voronoi_volume_A3": 15.6}, "nearest_atom_to_that_site_now_A": 2.56, "Ru_to_that_A": 5.37, "over_the_lowest_form_eV": {"r²SCAN": 0.06}}, {"form": "C", "Ru": {"neighbours_A": {"Al": [2.45, 2.74, 2.8, 2.85, 2.86, 2.92, 2.92, 2.99, 3.0], "Cu": [2.72, 2.73, 2.74, 2.74]}, "next_atom_beyond_those_A": 3.43, "Voronoi_volume_A3": 15.0, "from_the_nearest_Al_site_A": 0.29, "Bader_charge_e": -1.56, "moment_muB": 0.0}, "emptiest_Al_site_before_it_was_emptied": {"neighbours_A": {"Cu": [2.56, 2.56, 2.56, 2.56], "Al": [2.7, 2.85, 2.85, 3.07, 3.07, 3.07, 3.07, 3.19, 3.19, 3.19, 3.19]}, "next_atom_beyond_those_A": 4.24, "Voronoi_volume_A3": 15.6}, "nearest_atom_to_that_site_now_A": 2.59, "Ru_to_that_A": 5.42, "over_the_lowest_form_eV": {"r²SCAN": 0.08}}, {"form": "D", "Ru": {"neighbours_A": {"Al": [2.41, 2.74, 2.74, 2.75, 2.93, 2.93, 2.97, 2.97], "Cu": [2.71, 2.71, 2.77, 2.77]}, "next_atom_beyond_those_A": 3.56, "Voronoi_volume_A3": 15.6, "from_the_nearest_Al_site_A": 0.44, "Bader_charge_e": -1.61, "moment_muB": 0.0}, "emptiest_Al_site_before_it_was_emptied": {"neighbours_A": {"Cu": [2.56, 2.56, 2.56, 2.56], "Al": [2.7, 2.85, 2.85, 3.07, 3.07, 3.07, 3.07, 3.19, 3.19, 3.19, 3.19]}, "next_atom_beyond_those_A": 4.24, "Voronoi_volume_A3": 15.6}, "nearest_atom_to_that_site_now_A": 2.52, "Ru_to_that_A": 3.21, "over_the_lowest_form_eV": {"r²SCAN": 0.3}}], "main_hops": [{"hop": 1, "between_forms": ["D", "D"], "atoms_that_move_A": [["Ru", 3.59]], "Ru_at_the_top": {"neighbours_A": {"Cu": [2.5, 2.5, 3.11, 3.11], "Al": [2.51, 2.51, 2.67, 2.9, 2.9]}, "next_atom_beyond_those_A": 3.16, "Voronoi_volume_A3": 17.0, "Bader_charge_e": -1.69, "moment_muB": 0.0}, "top_over_its_two_ends_eV": {"r²SCAN": [0.87, 0.87]}, "top_over_the_lowest_form_eV": {"r²SCAN": 1.18}}], "lowest_route_in_any_direction": {"hops_in_a_repeat": 6, "repeat_A": 4.8, "highest_hop": 1, "migration_barrier_eV": {"r²SCAN": 1.18, "PBEsol": 1.14, "RPBE": 0.99}}}], "at_the_boundary": [{"defect": "Ru in place of Al, with one Al vacancy", "searched": {"PET-MAD": {"starts": 700, "forms": 344, "paths": 274}, "r²SCAN": {"forms": 11, "paths": 2, "further_tops_looked_at": 3}}, "forms": [{"form": "A", "Ru": {"height_A": 1.15, "neighbours_A": {"Al": [2.54, 2.57, 2.58, 2.6, 2.68, 2.75, 2.78, 2.79, 3.1], "Cu": [2.6, 2.66, 2.69]}, "next_atom_beyond_those_A": 4.05, "Voronoi_volume_A3": 13.6, "from_the_nearest_Al_site_A": 0.2, "moment_muB": 0.0}, "emptiest_Al_site_before_it_was_emptied": {"height_A": 1.32, "neighbours_A": {"Cu": [2.46, 2.49, 2.55, 2.56], "Al": [2.63, 2.86, 2.87, 3.06, 3.06, 3.07, 3.09]}, "next_atom_beyond_those_A": 3.13, "Voronoi_volume_A3": 15.5}, "nearest_atom_to_that_site_now_A": 2.26, "Ru_to_that_A": 3.33, "over_the_lowest_form_eV": {"r²SCAN": 0.0}}, {"form": "B", "Ru": {"height_A": 0.88, "neighbours_A": {"Al": [2.5, 2.51, 2.62, 2.65, 2.7, 2.74, 2.89, 2.99, 3.02], "Cu": [2.61, 2.76, 2.94, 2.99]}, "next_atom_beyond_those_A": 3.97, "Voronoi_volume_A3": 14.1, "from_the_nearest_Al_site_A": 0.44, "Bader_charge_e": -2.77, "moment_muB": -0.0}, "emptiest_Al_site_before_it_was_emptied": {"height_A": 1.49, "neighbours_A": {"Cu": [2.57, 2.61, 2.64, 2.71], "Al": [2.64, 2.74, 2.86, 2.93, 2.98, 2.99, 3.0, 3.11, 3.2, 3.2]}, "next_atom_beyond_those_A": 3.93, "Voronoi_volume_A3": 15.4}, "nearest_atom_to_that_site_now_A": 2.29, "Ru_to_that_A": 4.52, "over_the_lowest_form_eV": {"r²SCAN": 0.05}}, {"form": "C", "Ru": {"height_A": 0.86, "neighbours_A": {"Al": [2.51, 2.54, 2.58, 2.64, 2.69, 2.75, 2.89, 2.93, 3.07], "Cu": [2.62, 2.77, 2.99, 3.02]}, "next_atom_beyond_those_A": 3.95, "Voronoi_volume_A3": 14.2, "from_the_nearest_Al_site_A": 0.44, "Bader_charge_e": -2.82, "moment_muB": -0.0}, "emptiest_Al_site_before_it_was_emptied": {"height_A": 1.32, "neighbours_A": {"Cu": [2.46, 2.49, 2.55, 2.56], "Al": [2.63, 2.86, 2.87, 3.06, 3.06, 3.07, 3.09]}, "next_atom_beyond_those_A": 3.13, "Voronoi_volume_A3": 15.5}, "nearest_atom_to_that_site_now_A": 2.27, "Ru_to_that_A": 4.04, "over_the_lowest_form_eV": {"r²SCAN": 0.07}}], "main_hops": [], "lowest_route_along_[01-1]": "None was finished.", "lowest_route_along_the_normal_to_[01-1]": "None was finished."}], "no_result": "These searches give no migration barrier along the boundary.", "run_times": ["search for forms and paths on the learned potential PET-MAD, 2 runs (143 atoms): 45 to 3,705 s each on 16 vCPUs (AMD EPYC).", "force constants on the learned potential PET-MAD, from which DFT's optimiser starts, 7 runs (143 atoms): 45 to 108 s each on 8 vCPUs (AMD EPYC, Intel Xeon).", "r²SCAN relaxations of forms, paths and saddles in the DFT code, 8 runs (143 atoms): 13 to 501 s each on one H100.", "search for forms and paths on the learned potential PET-MAD, 10 runs (95 to 143 atoms): 2 to 735 s each on 8 vCPUs (AMD EPYC, Intel Xeon).", "r²SCAN single point, with a search for lower electronic states, in the DFT code, 8 runs (95 to 143 atoms): 19 to 28 s each on one H100.", "PBEsol stresses of the perfect crystal, for its lattice, in the DFT code (6 atoms): 51 s on 16 vCPUs (AMD EPYC).", "PBEsol single point, with a search for lower electronic states, in the DFT code, 5 runs (95 to 143 atoms): 14 to 21 s each on one H100.", "RPBE stresses of the perfect crystal, for its lattice, in the DFT code (6 atoms): 49 s on 16 vCPUs (AMD EPYC).", "RPBE single point, with a search for lower electronic states, in the DFT code, 5 runs (95 to 143 atoms): 15 to 20 s each on one H100.", "r²SCAN single point, with a search for lower electronic states, in the DFT code (144 atoms): 30 s on one H200.", "PBEsol single point, with a search for lower electronic states, in the DFT code (144 atoms): 15 s on one H200.", "RPBE single point, with a search for lower electronic states, in the DFT code (144 atoms): 20 s on one H200.", "r²SCAN relaxations of forms, paths and saddles in the DFT code, 11 runs (95 atoms): 242 to 1,584 s each on 8 vCPUs (AMD EPYC, AMD EPYC 9755, Intel Xeon).", "r²SCAN single point, with a search for lower electronic states, in the DFT code (96 atoms): 247 s on 8 vCPUs (AMD EPYC).", "PBEsol single point, with a search for lower electronic states, in the DFT code (96 atoms): 120 s on 8 vCPUs (AMD EPYC).", "RPBE single point, with a search for lower electronic states, in the DFT code (96 atoms): 129 s on 8 vCPUs (AMD EPYC)."]}